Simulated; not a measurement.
{"formula": "Ca4InGe3", "space_group": "Pmm2", "property": "plasma frequency and Fermi velocity", "method": {"name": "r²SCAN", "program": "The DFT code and BoltzTraP2 26.3.1", "known_error": "In our tests on 28 metals, its plasma frequencies missed the measured ones by 13% in the median and were mostly too high, most of all in the magnets Fe and FeSn, at 1.7 and 2.6 times the measured."}, "notes": ["BoltzTraP2 interpolated the bands from 448 irreducible k-points. The sums over the Fermi surface are at 300 K, without spin–orbit coupling. The plasma frequency is Drude's, unscreened. All electrons are taken to have one mean free path λ, which isn't calculated. Correlations that make electrons heavier are left out."], "structure": {"cell": {"a": 4.182, "b": 4.571, "c": 10.989}, "sites": [["Ca", "1a", 0, 0, 0], ["Ca", "1b", 0, 0.5, 0.4835], ["Ca", "1c", 0.5, 0, 0.2623], ["Ca", "1d", 0.5, 0.5, 0.7684], ["In", "1a", 0, 0, 0.7008], ["Ge", "1b", 0, 0.5, 0.2007], ["Ge", "1c", 0.5, 0, 0.5424], ["Ge", "1d", 0.5, 0.5, 0.0561]], "relaxed_in": "r²SCAN", "starting_structure": "a guess, made by putting other elements into a structure that a learned potential had relaxed, and scaling its cell"}, "values": {"plasma_frequency_eV": 2.51, "rms_fermi_velocity_1e5_m_per_s": 5.64, "resistivity_times_mean_free_path_1e-16_ohm_m2": 46.1, "lowest_plasma_frequency_eV": 0.71, "highest_plasma_frequency_eV": 3.59, "resistivity_times_mean_free_path_along_best_axis_1e-16_ohm_m2": 23.0, "resistivity_times_mean_free_path_along_worst_axis_1e-16_ohm_m2": 412}, "ground_state": {"method": "r²SCAN", "program": "dft", "energy_above_hull_meV_per_atom": 11, "magnetic_order": "none"}, "notes_on_the_results": {"notes": ["The plasma frequency is 3.59 eV along b, 2.33 along a and 0.71 along c, with a root mean square of 2.51. On their own k-mesh, these sums have 0.20 states per eV and atom at the Fermi level.", "The resistivity times λ is 23.0 × 10⁻¹⁶ Ω m² along b, 52.4 along a and 412 along c, with a harmonic mean of 46.1."]}, "run_times": {"this_property": ["r²SCAN single point with band energies (8 atoms, 210 k-points, bands at 72 k-points): 22 s on 4 vCPUs (AMD EPYC).", "r²SCAN single point with band energies, 4 runs (8 atoms, 210 k-points): from 10 s (bands at 177 k-points) to 19 s (bands at 448 k-points) on 16 vCPUs (AMD EPYC), summing to 63 s.", "BoltzTraP2, band interpolation and Boltzmann transport, 3 runs (8 atoms, 4 bands): from 3 s (72 irreducible k-points) to 3 s (448 irreducible k-points) on 4 vCPUs (AMD EPYC), summing to 9 s.", "Together these used 19 vCPU-minutes."]}}